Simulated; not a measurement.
{"property": "binding of a point defect to a dislocation", "host": "Ta", "host_structure": "bcc", "dislocation": "1/2⟨111⟩ edge dislocation", "burgers_vector": "1/2⟨111⟩, 2.84 Å long", "line": "⟨112⟩", "glide_plane": "{110}", "defect": "V in place of Ta", "series": ["Substitutes for Ta, and its vacancy, at the 1/2⟨111⟩ edge dislocation in Ta, by defect", "V in place of Ta at the dislocations of Ta, by dislocation", "Substitutional V at the 1/2⟨111⟩ edge dislocation in bcc elements, by host"], "definition": "The defect's energy in the perfect crystal less that at its best place found at the core, each over the same cell without it, so that a positive value means attraction. The defect is defined by the atoms added and removed, and may take any shape.", "cell": "A periodic cell of 414 atoms, 8.0 Å long along the line, has two straight dislocations of opposite sign. Each lies 20 Å from the nearest other, and the cell was strained to cancel its mean normal stresses across the line, which leaves shear stresses of up to 0.3 GPa. One dislocation takes the defect.", "method": "Plane-wave PAW DFT in our DFT code, at 0 K, with no vibrations or spin–orbit coupling. Every run has a cutoff of 330 eV (the middle of its fade, and below the program's default for many elements), with our DFT code's larger frozen core for Ta, and Gaussian smearing of 0.25 eV. PBEsol relaxed the structures, at its own lattice. The values in r²SCAN and RPBE are single points on those, scaled to each one's own volume. Each supercell's energy follows our DFT code's search for lower electronic states, magnetic ones included. The reference is a perfect supercell of 216 atoms with the same length along the line. Forces are under 0.02 eV/Å, with the atoms over 11 Å across the line from the defect held, on a 1×1×2 k-mesh that is shifted by a quarter step. Half-shifted meshes of 2×2×8 and 3×3×8 in the two cells, run from the same moments with no new search, change PBEsol's binding by -0.01 eV, which is added to each method's value. They also decide between places within 0.08 eV.", "search": "At the core the learned potential PET-OMat made 47 relaxations, from unlike sites and from random leaps. DFT relaxed 5 structures: the lowest of those and some sites picked for their strain or bonding. The perfect crystal was searched likewise, with 1 in DFT.", "known_errors": "This kind of calculation narrowly missed its check against measurements. r²SCAN gave 9 of 13 bindings within a factor of 1.5 (median error 18%), while H in Al, N in Fe, O in Ta and Ag in Al were 36 to 70% too weak. Differences between like cases had 13 of 16 signs right, but a median error of 53%, where 50% was allowed. That covers only the hosts Al, Fe, Ni, Cu, Ag, Ta and W. In a test with embedded-atom potentials, this cell bound a vacancy 8% more strongly in W and 2% more strongly in Fe than a cell over twice as wide. In 5 DFT repeats, a line at least half as long again changed the binding by 0.015 eV (3%) on average. In 11 random cases, a search twice as wide and from another seed changed none by over 0.03 eV (3%). On nine bindings in Al, Cu, Mo and W, eight of them in smaller cells, r²SCAN in VASP differed by 0.012 eV (2%) on average, and by at most 0.035 eV (9%). On 27 in Al, Nb and Ta it differed by 0.029 eV (4%) on average, and most for Fe, whose moments differed too: by 0.12 eV (14%) in Ta, and by 0.23 eV in Nb, where our DFT code found no binding. In 58 tests of r²SCAN, PBEsol and RPBE on small cells, these settings gave forces within 0.5% of those at 600 eV with the default cores.", "binding_energy_eV": {"PBEsol": 0.53, "r²SCAN": 0.47, "RPBE": 0.47}, "agreement": "All find attraction. They span 0.06 eV, or 12% of their mean size.", "by_place": {"about": "PBEsol's binding at each unlike place that it relaxed, on the relaxations' mesh, plus the finer meshes' change of the best place's binding. So the other rows can be 0.1 eV off.", "columns": ["x from the core's middle (Å)", "y", "the clean site's volume (% over the crystal's)", "nearest atoms", "binding (eV)"], "rows": [[-0.9, -0.7, -3.2, "9 Ta at 2.47–3.00 Å", 0.53], [-1.8, -0.7, -3.3, "9 Ta at 2.47–3.04 Å", 0.52], [0.0, -3.1, -3.8, "12 Ta at 2.62–3.22 Å", 0.26], [-14.5, 0.0, -0.3, "14 Ta at 2.77–3.28 Å", 0.02, "between the dislocations"], [0.5, 1.8, 11.5, "11 Ta at 2.70–3.35 Å", -0.27]]}, "structures_in_PBEsol": {"about": "Of the main states. Atoms are given in Å from the guest, with z along the line, and at the core y normal to {110}. The crystal's nearest neighbours are 2.84 Å apart. A Löwdin charge depends on its basis, and suits only a comparison of the two places.", "clean_core": {"atoms_unlike_the_crystal's_by_common_neighbour_analysis_in_8.04_ang_of_line": {"other": 13}}, "at_the_core": {"ang_from_the_core's_middle": 1.2, "side": "the extra half-plane's (compressed)", "clean_site's_Voronoi_volume_percent_over_the_crystal's": -3.2, "nearest_atoms": "9 Ta at 2.47–3.00 Å", "ang_off_its_site": 0.08, "host_atoms_that_moved_over_0.3_bonds": 0, "Lowdin_charge_e": 0.34, "moment_added_to_the_cell_muB": 0.0, "atoms": ["V 0.00 0.00 0.00", "Ta 2.45 0.11 0.26", "Ta -2.47 0.25 -0.01", "Ta 0.84 -2.31 -1.22", "Ta 0.24 2.44 1.39", "Ta -0.93 -2.27 1.40", "Ta -0.86 0.06 -2.70", "Ta -0.71 2.47 -1.27", "Ta 0.85 0.05 2.76", "Ta 1.69 0.09 -2.47", "Ta -1.71 0.16 2.64", "Ta -1.84 -2.24 -1.27", "Ta 1.75 -2.33 1.46", "Ta 2.52 2.53 -1.19", "Ta -2.87 2.64 1.42"]}, "in_the_perfect_crystal": {"nearest_atoms": "14 Ta at 2.79–3.28 Å", "ang_off_its_site": 0.0, "host_atoms_that_moved_over_0.3_bonds": 0, "Lowdin_charge_e": 0.36, "moment_added_to_the_cell_muB": 0.0, "atoms": ["V 0.00 0.00 0.00", "Ta 0.93 -2.27 -1.32", "Ta -0.93 -2.28 1.32", "Ta -0.93 2.28 1.32", "Ta 0.93 2.28 -1.32", "Ta -2.79 0.00 0.00", "Ta 2.79 0.00 0.00", "Ta -0.93 0.00 -2.64", "Ta 0.93 0.00 2.64", "Ta -1.89 -2.31 -1.34", "Ta -1.89 2.31 -1.34", "Ta 1.89 -2.31 1.34", "Ta 1.89 2.31 1.34", "Ta -1.89 0.00 2.69", "Ta 1.89 0.00 -2.69"]}}, "run_times": ["PBEsol relaxation of the host alone in the dipole's cell, with a search for lower electronic states, in our DFT code (414 atoms): 88 s on one H200.", "a search of a defect's sites and shapes, with the learned potential PET-OMat, 2 runs (216 to 414 atoms): 68 to 108 s each on 16 vCPUs (AMD EPYC, Intel Xeon).", "PBEsol relaxation of the defect in the dipole's cell, with a search for lower electronic states, in our DFT code, 5 runs (414 atoms): 89 to 97 s each on one H100.", "PBEsol single point of the host alone in the dipole's cell, on a finer mesh, in our DFT code (414 atoms): 34 s on one H100.", "PBEsol single point of the defect in the dipole's cell, on a finer mesh, in our DFT code, 2 runs (414 atoms): 33 s each on one H100.", "r²SCAN single point of the defect in the dipole's cell, with a search for lower electronic states, in our DFT code (414 atoms): 146 s on one H100.", "r²SCAN single point of the host alone in the dipole's cell, with a search for lower electronic states, in our DFT code (414 atoms): 118 s on one H100.", "RPBE single point of the defect in the dipole's cell, with a search for lower electronic states, in our DFT code (414 atoms): 71 s on one H100.", "RPBE single point of the host alone in the dipole's cell, with a search for lower electronic states, in our DFT code (414 atoms): 64 s on one H200.", "PBEsol relaxation of the host alone in the perfect supercell, with a search for lower electronic states, in our DFT code (216 atoms): 687 s on 16 vCPUs (AMD EPYC).", "PBEsol relaxation of the defect in the perfect supercell, with a search for lower electronic states, in our DFT code (216 atoms): 31 s on one H100.", "PBEsol single point of the host alone in the perfect supercell, on a finer mesh, in our DFT code (216 atoms): 20 s on one H200.", "PBEsol single point of the defect in the perfect supercell, on a finer mesh, in our DFT code (216 atoms): 21 s on one H100.", "r²SCAN single point of the defect in the perfect supercell, with a search for lower electronic states, in our DFT code (216 atoms): 44 s on one H100.", "r²SCAN single point of the host alone in the perfect supercell, with a search for lower electronic states, in our DFT code (216 atoms): 1,145 s on 16 vCPUs (AMD EPYC).", "RPBE single point of the defect in the perfect supercell, with a search for lower electronic states, in our DFT code (216 atoms): 31 s on one H100.", "RPBE single point of the host alone in the perfect supercell, with a search for lower electronic states, in our DFT code (216 atoms): 814 s on 16 vCPUs (AMD EPYC)."]}